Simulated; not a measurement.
{"material": "amorphous Si₅₃Al₄₁Ti₆ oxynitride with 26% N", "family": "silicate, aluminate and oxynitride glasses", "design": {"Al": 41, "Mg": 0, "Sr": 0, "La": 0, "Y": 0, "Sc": 0, "Ta": 0, "Ti": 6, "nitrogen": 26}, "nominal_atomic_percent": {"Si": 20.48, "Al": 15.84, "Ti": 2.32, "O": 45.41, "N": 15.96}, "method": "One small cell of this glass, which a learned potential quenched from the melt. r²SCAN in the DFT code relaxed the atoms without spin, in a cell whose volume the potential had set, and HSE06 was run on the result. A gap lies between a cell's highest filled and lowest empty levels at Γ, so tail and defect states count. The formation energy is from the elements' crystals and O₂ and N₂ molecules, with no correction. The quench is many orders of magnitude faster than any real melt's, and the glass has no hydrogen or pores, so a deposited film may be denser or lighter. This composition may crystallise, unmix or lose nitrogen when it is really melted.", "check_against_measurements": "None of these values has been checked against measurements.", "atoms_in_the_cell": {"Al": 13, "N": 13, "O": 36, "Si": 17, "Ti": 1}, "shows_crystalline_order": false, "formation_energy_ev_per_atom": -2.411, "r2scan_gap_ev": 2.733, "hse06_gap_ev": 3.925, "relaxation": {"converged": true, "steps": 5, "energy_change_ev": -0.096, "largest_force_left_ev_per_angstrom": 0.056}, "structure_from_the_learned_potential": {"cubic_cell_side_angstrom": 9.995, "positions_angstrom": {"Al": [[7.43, 0.37, 5.897], [5.9, 1.624, 3.255], [8.23, 4.794, 3.501], [1.066, 4.75, 7.809], [0.666, 3.402, 4.895], [8.797, 5.894, 5.872], [0.107, 9.92, 7.331], [2.639, 5.951, 3.446], [6.499, 9.673, 8.85], [6.718, 7.712, 0.785], [1.002, 0.473, 4.108], [2.916, 4.374, 5.988], [8.794, 7.099, 8.461]], "N": [[2.285, 2.229, 1.222], [0.528, 9.047, 3.072], [9.525, 0.949, 1.366], [1.128, 0.968, 8.557], [9.065, 3.939, 1.986], [1.44, 3.187, 6.601], [2.539, 5.629, 7.247], [4.64, 0.77, 2.229], [2.615, 9.256, 1.038], [6.054, 7.768, 4.66], [7.751, 8.438, 2.181], [4.555, 3.821, 5.526], [6.66, 4.177, 4.247]], "O": [[3.998, 9.437, 5.072], [8.387, 6.574, 4.163], [3.547, 4.606, 0.669], [6.302, 1.618, 5.122], [6.906, 3.347, 7.088], [1.973, 4.56, 4.379], [8.123, 9.302, 4.695], [9.618, 5.638, 7.397], [8.275, 3.439, 9.383], [8.877, 5.985, 9.914], [5.694, 4.073, 9.289], [4.176, 6.542, 9.157], [6.541, 1.431, 8.906], [5.421, 9.041, 0.255], [4.581, 2.947, 3.028], [1.776, 6.704, 2.137], [2.436, 1.453, 3.8], [4.985, 6.872, 6.84], [5.981, 6.135, 0.901], [8.763, 0.887, 6.808], [0.888, 4.214, 9.671], [3.306, 1.07, 6.976], [3.124, 7.182, 4.581], [3.063, 8.421, 7.415], [6.366, 9.251, 7.019], [7.499, 8.216, 9.252], [2.942, 2.993, 8.71], [0.199, 8.538, 0.701], [4.569, 8.174, 2.576], [9.935, 2.037, 3.875], [7.477, 1.829, 2.689], [7.602, 6.855, 6.808], [4.288, 5.481, 3.122], [9.248, 4.435, 4.951], [1.355, 9.871, 5.823], [9.802, 8.323, 7.798]], "Si": [[3.572, 6.856, 7.668], [9.184, 4.455, 0.314], [1.45, 8.238, 1.825], [6.261, 7.684, 6.363], [2.443, 3.538, 0.165], [4.275, 9.331, 1.451], [4.98, 4.323, 3.913], [3.349, 1.842, 2.526], [9.248, 9.287, 1.886], [6.157, 3.258, 5.669], [6.83, 3.027, 8.716], [4.411, 8.078, 4.206], [2.958, 9.621, 6.315], [8.999, 2.216, 2.398], [7.575, 8.036, 3.848], [2.152, 2.007, 7.666], [4.891, 5.336, 0.01]], "Ti": [[1.259, 0.632, 0.404]]}}, "structure_relaxed_by_dft": {"cubic_cell_side_angstrom": 9.995, "positions_angstrom": {"Al": [[7.422, 0.37, 5.908], [5.902, 1.653, 3.245], [8.239, 4.773, 3.501], [1.063, 4.749, 7.797], [0.669, 3.391, 4.884], [8.781, 5.897, 5.888], [0.092, 9.923, 7.349], [2.63, 5.957, 3.436], [6.496, 9.677, 8.854], [6.716, 7.716, 0.788], [1.016, 0.46, 4.134], [2.912, 4.373, 6.0], [8.818, 7.111, 8.481]], "N": [[2.287, 2.214, 1.203], [0.541, 9.069, 3.07], [9.497, 0.945, 1.329], [1.135, 0.967, 8.559], [9.058, 3.931, 1.98], [1.447, 3.192, 6.599], [2.529, 5.637, 7.241], [4.661, 0.774, 2.212], [2.625, 9.276, 1.047], [6.039, 7.756, 4.649], [7.764, 8.418, 2.186], [4.564, 3.852, 5.537], [6.651, 4.156, 4.218]], "O": [[3.988, 9.419, 5.083], [8.376, 6.56, 4.164], [3.554, 4.596, 0.647], [6.299, 1.621, 5.131], [6.921, 3.347, 7.081], [1.976, 4.554, 4.378], [8.114, 9.274, 4.73], [9.607, 5.638, 7.41], [8.28, 3.442, 9.379], [8.892, 5.983, 9.934], [5.701, 4.093, 9.261], [4.176, 6.558, 9.15], [6.53, 1.441, 8.909], [5.433, 9.027, 0.265], [4.556, 2.951, 3.04], [1.772, 6.714, 2.131], [2.447, 1.426, 3.792], [4.966, 6.879, 6.83], [5.982, 6.133, 0.897], [8.747, 0.884, 6.827], [0.889, 4.208, 9.662], [3.329, 1.071, 6.98], [3.111, 7.171, 4.592], [3.038, 8.429, 7.435], [6.374, 9.241, 7.027], [7.515, 8.227, 9.266], [2.957, 3.007, 8.689], [0.222, 8.584, 0.704], [4.531, 8.182, 2.584], [9.944, 2.028, 3.86], [7.492, 1.804, 2.708], [7.587, 6.859, 6.805], [4.284, 5.483, 3.12], [9.253, 4.443, 4.96], [1.351, 9.884, 5.851], [9.819, 8.311, 7.785]], "Si": [[3.56, 6.868, 7.664], [9.187, 4.447, 0.314], [1.466, 8.255, 1.827], [6.245, 7.682, 6.357], [2.456, 3.526, 0.146], [4.28, 9.334, 1.45], [4.965, 4.325, 3.919], [3.354, 1.824, 2.522], [9.252, 9.3, 1.899], [6.155, 3.256, 5.668], [6.837, 3.033, 8.711], [4.394, 8.067, 4.21], [2.957, 9.619, 6.325], [9.004, 2.199, 2.376], [7.565, 8.034, 3.848], [2.163, 2.002, 7.664], [4.891, 5.345, 9.986]], "Ti": [[1.264, 0.637, 0.396]]}}, "run_times": ["a learned potential's quench at 7 K/ps in LAMMPS, 4 melts to a run, 4 runs (399 to 401 atoms): 4,850 to 5,254 s each on 4 vCPUs (AMD EPYC).", "a learned potential's quench of 6 small cells in LAMMPS (80 atoms): 336 s on 4 vCPUs (AMD EPYC).", "r²SCAN relaxation, 6 runs (80 to 83 atoms): 13 to 75 s each on 16 vCPUs (AMD EPYC, Intel Xeon).", "r²SCAN single point, 6 runs (80 to 83 atoms): 6 to 19 s each on 16 vCPUs (AMD EPYC, Intel Xeon).", "HSE06 single point, 6 runs (80 to 83 atoms): 13 to 25 s each on 16 vCPUs (AMD EPYC, Intel Xeon)."]}